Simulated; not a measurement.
{"formula": "LuSAt", "space_group": "Pmmn", "property": "relaxed structure and formation energy", "method": {"name": "r²SCAN+rVV10", "program": "our DFT code", "known_error": "On layered crystals in our tests, it missed measured formation enthalpies by 0.08 eV per atom and volumes by 1.9% on average."}, "notes": ["A learned potential took the relaxation's first steps, and DFT finished it. No distortion of lower symmetry was looked for, except any that an order of spins or orbitals brings, so the crystal may be unstable against one.", "The values with spin–orbit coupling rest on a further run, with no atom moved. All the others leave it out. In our tests on six compounds, our DFT code and VASP differed by 0.01 eV per atom on average in the coupling's effect on the formation energy.", "The hull is built from a list of measured and predicted phases of these elements, in the same method. Most of those were relaxed by a learned potential and then loosely by DFT, which in a few left the potential's cell as it was.", "Nearly all the compounds of At from which the hull is built are copies of like elements' compounds, so a missing competing phase is likelier than usual.", "Spin–orbit coupling, left out unless a result names it, is strong in At. In our r²SCAN tests it raised four astatides' formation energies by 0.2 eV per At atom, lowered KAtF₄'s by as much, and narrowed the astatides' gaps by up to 0.9 eV.", "Astatine has no stable isotope, so this crystal is radioactive.", "The gap in r²SCAN+rVV10 is typically 20 to 30% too narrow, by our tests.", "With spin–orbit coupling a gap in r²SCAN+rVV10 is usually too narrow, so it needn't be nearer the real one than the gap without."], "structure": {"origin_choice": 2, "cell": {"a": 4.101, "b": 5.232, "c": 9.382}, "sites": [["Lu", "2a", 0.25, 0.25, 0.113], ["S", "2b", 0.25, 0.75, 0.0705], ["At", "2b", 0.25, 0.75, 0.6445]], "relaxed_in": "r²SCAN+rVV10", "before_relaxation": {"source": "a guess, made by putting other elements into another crystal's structure, with its cell estimated from like compounds, by learned potentials and a fit to DFT's volumes", "space_group": "Pmmn", "origin_choice": 2, "cell": {"a": 4.111, "b": 5.284, "c": 9.926}, "sites": [["Lu", "2a", 0.25, 0.25, 0.1082], ["S", "2b", 0.25, 0.75, 0.065], ["At", "2b", 0.25, 0.75, 0.6549]]}}, "values": {"formation_energy_eV_per_atom": -1.869, "energy_above_hull_meV_per_atom": 0, "band_gap_eV": 2.48, "gap_is_direct": true, "least_direct_gap_eV": 2.48, "density_g_per_cm3": 6.88, "volume_Å3_per_atom": 33.55, "magnetic_order": "none", "formation_energy_with_spin_orbit_eV_per_atom": -1.799, "band_gap_with_spin_orbit_eV": 1.91, "least_direct_gap_with_spin_orbit_eV": 1.91, "dimensions_of_bonding": 2, "is_polar": false, "nearest_neighbours_Å": {"Lu–S": 2.65, "Lu–At": 3.06}, "neighbours": {"Lu": "4 S (2 at 2.65 and 2 at 2.68 Å) and 2 At at 3.06 Å [LuS₄At₂ octahedron, angles 84 to 100°]", "S": "4 Lu (2 at 2.65 and 2 at 2.68 Å)", "At": "2 Lu at 3.06 Å (84° apart)"}, "shortest_distances_of_other_pairs_Å": {"Lu–Lu": 3.94}, "lowest_mixture_of_other_formulas": [{"formula": "Lu2S3", "space_group": "Fddd", "share_of_atoms": 0.556, "formation_energy_eV_per_atom": -2.335, "structure_is_by_analogy": true}, {"formula": "LuAt3", "space_group": "R-3", "share_of_atoms": 0.444, "formation_energy_eV_per_atom": -1.244, "structure_is_by_analogy": true}], "energy_above_that_mixture_meV_per_atom": -18}, "notes_on_the_results": {"notes": ["Through its 4 S, Lu shares edges with 4 Lu, and corners with 4 Lu (Lu–S–Lu 100 to 163°). That count leaves out At.", "The strongest bonds, judged by their lengths, form layers, and the shortest contact between those is At–At at 4.29 Å.", "The formation energy is relative to hcp Lu (ferromagnetic in r²SCAN+rVV10, unlike the real metal; the moments lower that metal by about 25 meV per Lu atom), orthorhombic S₈ and solid At₂ (a calculated form, as the solid has never been made).", "Another structure of this formula, one built by analogy with a form of SmSI, in space group R-3m, lies 43 meV per atom above the crystal.", "The relaxed crystal is itself among the listed phases, one built by analogy with a form of HoSI.", "No moments survive from a start with parallel spins.", "The band gap is direct, at Γ."]}, "run_times": {"relaxation_and_ground_state": ["The learned potential PET-MAD, first guess at the structure, which DFT may not use (6 atoms): 15 s on 4 vCPUs (Intel Xeon).", "Our DFT code, r²SCAN+rVV10 single point, 2 runs (6 atoms): 9 s (36 k-points) and 28 s (48 k-points, spin-polarised) on 4 vCPUs (Intel Xeon).", "Our DFT code, r²SCAN+rVV10 relaxation (6 atoms, 48 k-points, 22 steps): 3.2 min on 4 vCPUs (Intel Xeon).", "Our DFT code, r²SCAN+rVV10 relaxation (6 atoms, 210 k-points, 4 steps): 13 s on 16 vCPUs (AMD EPYC).", "Our DFT code, r²SCAN+rVV10 single point with band energies, 4 runs (6 atoms, 48 k-points): from 13 s (bands at 14 k-points) to 41 s (bands at 86 k-points) on 4 vCPUs (Intel Xeon), summing to 1.7 min.", "Our DFT code, r²SCAN+rVV10+SOC single point with band energies, 2 runs (6 atoms, 36 k-points): 32 s (bands at 13 k-points) and 1.7 min (with a search for the band edges over many further k-points) on 16 vCPUs.", "Together these used 63 vCPU-minutes."]}}